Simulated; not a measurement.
{"material": "R-3c Cr₂O₃(10-11) on I4₁/a HfGeO₄(001)", "family": "junctions of semiconductors and insulators", "design": {"substrate": "HfGeO4", "film": "Cr2O3", "fit": 1}, "method": "One abrupt interface between two stoichiometric slabs in vacuum, at 0 K, with the film strained to the substrate. Indices are on the axes of each space group's standard setting. Each crystal was relaxed beforehand in r²SCAN+rVV10 in VASP. The learned potential PET-MAD ranked its faces and endings, and with D3 chose the arrangement, and but for magnetic metals and some other magnets set the film's thinning and inner displacements and each slab's far face, which DFT holds as they are. r²SCAN+rVV10 in our DFT code (PAW, 480 eV, dipole correction) relaxed up to 6 Å on each side of the interface, and the same atoms of each slab alone, for up to three pairs of endings. The values are those of the pair with the highest work of separation less the cost of its two cuts, which is the potential's less what the bare slabs gain in DFT. Band edges are those of the unstrained bulk crystals in HSE06, plus any spin–orbit shift from r²SCAN in VASP, lined up by the atoms' potentials in each slab's middle, and followed to the interface along any field there.", "check_against_measurements": {"summary": "The valence offsets were compared with published measurements on 103 pairs, whatever face was measured, and the conduction offsets on 40, many of them derived from measured gaps. They were 0.91 and 0.93 eV off (root mean square). Half of the valence offsets were within 0.38 eV, but 19 missed by over 1 eV, and the worst by 3.9 eV. Sorted afterwards, those with a face that is said to be made neutral by a partly filled plane, or with a warning of a field, did no better than predicting no change, and those with a gap of over 6 eV were about 1.2 eV off. The work and the dipole are unchecked. About a fifth of the library was added after this comparison: most of its magnets, ordered alloys and semimetals, every crystal of over 24 atoms, and those with Pr, Nd or a noble gas.", "properties": {"valence offset": {"bar": "missed, with a mean error in a change of 0.92 eV, against a bar of 0.35 and 1.76 for predicting no change", "least_change_taken_as_resolved": "0.95 eV"}, "conduction offset": {"bar": "missed, with a mean error in a change of 0.70 eV, against a bar of 0.35 and 1.42 for predicting no change", "least_change_taken_as_resolved": "0.95 eV"}}}, "known_limit": "Our DFT code often warns that a k-mesh, which is shifted off Γ, lacks the crystal's symmetry. For 107 bulk crystals with that warning, the HSE06 gaps were within 0.1 eV of VASP's. Its effect on the slabs is untested.", "warnings": ["HSE06 can miss a magnet's gap by over 1 eV. It makes those of iron(III)'s and chromium(III)'s oxides too wide, and those of manganese(II)'s compounds too narrow.", "Nothing tests how far the two crystals would react in time, or whether this interface could be grown. Other faces, endings or oxygen contents can give very different values."], "caution": "Some of these results are doubtful; see the notes after them.", "substrate": {"formula": "HfGeO4", "space_group": "I4_1/a", "lattice_lengths_A": [4.846, 4.846, 10.453], "face": "(001)", "cells_in_the_ending": 1, "outer_planes_before_relaxing": "O₂, HfGe at 0.9 Å, O₂ at 1.7 Å, O₂ at 2.6 Å", "on_the_relaxed_bare_face": "each element's outermost atom lies at a depth of 0.0 Å for O, 0.7 Å for Ge and 1.0 Å for Hf", "hse06_gap_eV": 6.24, "r2scan_rvv10_gap_without_spin_orbit_coupling_eV": 5.04, "spin_orbit_coupling_included": true, "bare_ionisation_energy_eV": 8.93, "bare_electron_affinity_eV": 2.69}, "film": {"formula": "Cr2O3", "space_group": "R-3c", "lattice_lengths_A": [4.943, 4.943, 13.626], "face": "(10-11)", "cells_in_the_ending": 1, "outer_planes_before_relaxing": "O, Cr at 0.4 Å, O at 0.8 Å, Cr at 1.2 Å", "on_the_relaxed_bare_face": "each element's outermost atom lies at a depth of 0.0 Å for O and 0.6 Å for Cr", "space_group_note": "The group is that without the spins. The cell was relaxed in a magnetic order of lower symmetry.", "note": "The lattice lengths are the unstrained crystal's, and the bare levels the strained film's.", "hse06_gap_eV": 4.54, "r2scan_rvv10_gap_without_spin_orbit_coupling_eV": 2.59, "spin_orbit_coupling_included": false, "bare_ionisation_energy_eV": 7.2, "bare_electron_affinity_eV": 2.65}, "fit": "2 cells of Cr₂O₃(10-11) on 2 of HfGeO₄(001), with [1-210] along [100], in 47.0 Å² and 174 atoms; the film is strained by +1.8% and −2.0% in the plane and +0.7% along its normal", "values": {"valence_offset_eV": 1.73, "conduction_offset_eV": 0.03, "work_of_separation_J_per_m2": 1.87, "shortest_distance_across_A": 1.92, "interface_dipole_eV": -0.01, "alignment": "between types I and II, as the two conduction edges are nearly level"}, "standard_errors": {}, "definitions": {"valence_offset_eV": "The film's valence edge less the substrate's.", "conduction_offset_eV": "The film's conduction edge less the substrate's.", "work_of_separation_J_per_m2": "The energy to part the interface into two relaxed slabs, with the film still strained.", "shortest_distance_across_A": "The shortest distance between an atom of the substrate and one of the film.", "interface_dipole_eV": "How far joining raises the film's levels against the substrate's, from where a common vacuum level puts them."}, "search": ["the learned potential PET-MAD, with D3's dispersion, relaxed 32 placings, and has a work of separation of 1.42 J/m² for this one", "HfGeO₄ ends, before relaxing and in one cell of its face, in O₂, HfGe at 0.9 Å, O₂ at 1.7 Å, O₂ at 2.6 Å", "Cr₂O₃ ends, before relaxing and in one cell of its face, in O, Cr at 0.4 Å, O at 0.8 Å, Cr at 1.2 Å", "the potential has no spin, and was given Ga in place of Cr"], "other_endings": [], "bonding": "shortest distance across 1.92 Å (Cr–O, the film's atom first); contacts within 1.17 times their covalent radii and 0.7 Å of both atoms' shortest: Cr–O 10.6 per nm² at 1.92–2.34 Å, O–Ge 2.1 per nm² at 1.99 Å, O–Hf 4.3 per nm² at 2.05–2.32 Å", "magnetism": ["bulk Cr₂O₃ is antiferromagnetic, with 2.8 µB on Cr, which came lowest from 10 collinear starts in VASP's r²SCAN before it was relaxed, by 23 meV for each magnetic atom; longer and non-collinear orders weren't tried, and the real crystal's may differ", "in our DFT code's spheres, which differ from VASP's, its magnetic atoms nearest the interface have 2.2 µB on Cr, against 2.1 µB on Cr at the bare face; inside the slab they have 2.2 to 2.3 µB on Cr", "Cr₂O₃'s cells are counted as magnetic ones, and its slab's moments needn't cancel", "with spins started as in the bulk, the joined cell has 0.0 µB, and its parts 0.0"], "moments_of_the_structures_atoms_bohr_magnetons": [-0.0, -0.0, 0.0, -0.0, -0.0, 0.0, 0.0, -0.0, -0.0, -0.0, 0.0, -0.0, -0.0, -0.0, -0.0, 0.0, -0.0, 0.0, 0.0, 0.0, -0.0, -0.0, -0.0, -0.0, 0.0, 0.0, 0.0, -0.0, -0.0, -0.0, 0.0, 0.0, 0.0, 0.0, -0.0, -0.0, -0.0, 0.0, -0.0, 0.0, 0.01, -0.0, -0.0, -0.0, 0.0, -0.0, -0.0, -0.0, 0.0, 0.0, -0.0, -0.0, 0.0, -0.0, 0.0, 0.0, -0.0, 0.0, 0.0, -0.0, 0.0, 0.0, 0.0, 0.0, 0.0, 0.0, 0.0, 0.0, 0.0, 0.0, 0.0, 0.0, 0.0, 0.0, 0.0, 0.0, 0.0, 0.0, 0.0, 0.0, 0.0, 0.0, 0.01, 0.01, -0.01, -2.04, -0.01, 2.01, -0.01, 0.01, -2.29, -0.02, 2.23, 0.02, -0.01, -2.26, 0.0, 2.28, 0.01, 0.0, -2.23, 0.0, 2.24, -0.0, 0.0, -2.23, -0.0, 2.24, -0.0, 0.0, -2.24, -0.0, 2.24, -0.0, -0.01, -2.32, 0.01, 2.29, -0.0, -0.01, -2.19, 0.01, 2.25, 0.02, -0.01, -2.24, -0.01, 2.25, -0.02, -0.01, -2.04, -0.01, 2.01, -0.01, 0.01, -2.29, -0.02, 2.23, 0.02, -0.01, -2.27, 0.0, 2.28, 0.01, 0.0, -2.23, 0.0, 2.24, -0.0, 0.0, -2.23, 0.0, 2.23, -0.0, 0.0, -2.24, -0.01, 2.24, -0.0, -0.01, -2.31, 0.0, 2.35, 0.01, -0.01, -2.32, 0.01, 2.26, -0.0, 0.0, -2.2, 0.05, 2.22, 0.02], "structure": {"cell_A": [[4.846, 0.0, 0.0], [0.0, 9.691, 0.0], [0.0, 0.0, 50.4]], "symbols": "O O Hf Ge O O O O Hf Ge O O O O Hf Ge O O O O Hf Ge O O O O Hf Ge O O O O Hf Ge O O O O Hf Ge O O O O Hf Ge O O O O Hf Ge O O O O Hf Ge O O O O Hf Ge O O O O Hf Ge O O O O Hf Ge O O O O Hf Ge O O O Cr O Cr O O Cr O Cr O O Cr O Cr O O Cr O Cr O O Cr O Cr O O Cr O Cr O O Cr O Cr O O Cr O Cr O O Cr O Cr O O Cr O Cr O O Cr O Cr O O Cr O Cr O O Cr O Cr O O Cr O Cr O O Cr O Cr O O Cr O Cr O O Cr O Cr O O Cr O Cr O", "substrate_atoms": 84, "positions_from_the_learned_potential_A": [[3.8, 3.6, 6.7], [1.05, 1.24, 6.7], [2.42, 2.42, 7.68], [0.0, 9.69, 7.42], [3.6, 0.88, 8.37], [1.24, 3.97, 8.37], [1.32, 1.58, 9.4], [3.52, 3.27, 9.4], [2.42, 9.69, 10.21], [4.85, 2.42, 10.21], [0.84, 3.73, 11.06], [4.0, 1.12, 11.06], [1.58, 1.12, 11.98], [3.26, 3.72, 11.98], [0.0, 0.0, 12.84], [2.42, 2.42, 12.84], [1.12, 3.26, 13.7], [3.72, 1.58, 13.7], [3.72, 4.01, 14.59], [1.12, 0.84, 14.59], [0.0, 2.42, 15.45], [2.42, 0.0, 15.45], [3.26, 1.3, 16.32], [1.58, 3.54, 16.32], [4.01, 3.54, 17.2], [0.84, 1.3, 17.2], [2.42, 2.42, 18.07], [0.0, 0.0, 18.07], [3.52, 0.82, 18.9], [1.3, 4.01, 18.94], [1.3, 1.6, 19.82], [3.57, 3.31, 19.81], [2.39, 9.67, 20.65], [0.05, 2.52, 20.67], [0.94, 3.75, 21.59], [3.96, 1.19, 21.42], [1.61, 1.12, 22.45], [3.41, 3.73, 22.43], [4.75, 0.03, 23.05], [2.65, 2.34, 23.23], [1.56, 3.29, 24.19], [3.94, 1.51, 24.04], [3.8, 8.45, 6.7], [1.05, 6.09, 6.7], [2.42, 7.27, 7.68], [0.0, 4.84, 7.42], [3.6, 5.72, 8.37], [1.24, 8.81, 8.37], [1.32, 6.42, 9.4], [3.52, 8.11, 9.4], [2.42, 4.84, 10.21], [4.85, 7.27, 10.21], [0.84, 8.58, 11.06], [4.0, 5.96, 11.06], [1.58, 5.97, 11.98], [3.26, 8.57, 11.98], [0.0, 4.85, 12.84], [2.42, 7.27, 12.84], [1.12, 8.11, 13.7], [3.72, 6.43, 13.7], [3.72, 8.85, 14.59], [1.12, 5.68, 14.59], [0.0, 7.27, 15.45], [2.42, 4.85, 15.45], [3.26, 6.15, 16.32], [1.58, 8.39, 16.32], [4.01, 8.39, 17.2], [0.84, 6.15, 17.2], [2.42, 7.27, 18.07], [0.0, 4.85, 18.07], [3.57, 5.7, 18.95], [1.3, 8.85, 18.91], [1.32, 6.42, 19.91], [3.52, 8.09, 19.83], [2.48, 4.85, 20.73], [4.8, 7.22, 20.7], [0.76, 8.61, 21.44], [3.99, 5.98, 21.62], [1.51, 6.08, 22.89], [3.12, 8.55, 22.53], [0.01, 4.83, 23.48], [2.34, 7.45, 23.77], [0.73, 8.31, 24.2], [3.67, 6.36, 24.38], [0.17, 5.18, 43.7], [4.06, 1.01, 42.93], [0.41, 2.41, 42.81], [4.31, 4.04, 42.48], [2.5, 4.33, 42.12], [3.2, 1.73, 41.36], [1.58, 2.62, 41.21], [0.21, 4.02, 40.69], [4.0, 0.55, 40.14], [0.85, 1.32, 39.89], [2.34, 3.6, 39.45], [4.03, 4.32, 39.04], [3.01, 0.87, 38.57], [1.58, 2.33, 38.21], [4.73, 3.01, 37.78], [0.82, 0.43, 37.4], [3.97, 1.12, 36.97], [2.52, 2.61, 36.56], [3.97, 4.1, 36.15], [0.82, 4.78, 35.72], [4.73, 2.2, 35.34], [1.58, 2.89, 34.91], [3.03, 4.38, 34.5], [4.0, 1.02, 34.1], [2.3, 1.7, 33.67], [0.82, 3.97, 33.29], [3.97, 4.66, 32.86], [0.09, 1.3, 32.45], [1.54, 2.79, 32.04], [3.24, 3.47, 31.61], [2.3, 0.9, 31.23], [4.01, 1.62, 30.78], [0.58, 3.05, 30.42], [3.98, 4.46, 30.02], [4.79, 0.37, 29.51], [3.16, 2.57, 29.16], [1.51, 3.42, 28.79], [0.1, 4.83, 28.43], [3.88, 1.39, 27.82], [0.55, 2.36, 27.52], [2.32, 4.36, 27.11], [1.91, 9.58, 26.51], [2.65, 1.58, 26.33], [1.39, 3.09, 26.01], [4.58, 4.09, 25.4], [2.6, 0.33, 43.7], [1.64, 5.85, 42.93], [2.83, 7.26, 42.81], [1.88, 8.89, 42.48], [0.08, 9.18, 42.12], [0.78, 6.57, 41.36], [4.0, 7.47, 41.21], [2.63, 8.87, 40.69], [1.58, 5.39, 40.14], [3.27, 6.17, 39.89], [4.76, 8.45, 39.45], [1.61, 9.17, 39.04], [0.59, 5.71, 38.57], [4.0, 7.18, 38.21], [2.3, 7.86, 37.78], [3.24, 5.28, 37.4], [1.54, 5.96, 36.97], [0.09, 7.45, 36.56], [1.54, 8.95, 36.15], [3.24, 9.63, 35.72], [2.3, 7.05, 35.34], [4.0, 7.73, 34.91], [0.6, 9.22, 34.5], [1.58, 5.87, 34.1], [4.73, 6.55, 33.67], [3.24, 8.82, 33.29], [1.54, 9.5, 32.86], [2.52, 6.15, 32.45], [3.97, 7.64, 32.04], [0.82, 8.32, 31.61], [4.73, 5.74, 31.23], [1.56, 6.51, 30.82], [3.06, 7.91, 30.38], [1.63, 9.3, 29.95], [2.3, 5.22, 29.6], [0.88, 7.49, 29.13], [4.05, 8.21, 28.72], [2.67, 9.51, 28.27], [1.62, 6.16, 27.93], [3.31, 6.9, 27.48], [0.15, 9.21, 26.87], [4.04, 5.15, 26.8], [0.72, 6.39, 26.31], [4.48, 7.74, 25.74], [2.89, 8.58, 25.23]], "relaxed_positions_A": [[3.8, 3.6, 6.7], [1.05, 1.24, 6.7], [2.42, 2.42, 7.68], [0.0, 9.69, 7.42], [3.6, 0.88, 8.37], [1.24, 3.97, 8.37], [1.32, 1.58, 9.4], [3.52, 3.27, 9.4], [2.42, 9.69, 10.21], [4.85, 2.42, 10.21], [0.84, 3.73, 11.06], [4.0, 1.12, 11.06], [1.58, 1.12, 11.98], [3.26, 3.72, 11.98], [0.0, 0.0, 12.84], [2.42, 2.42, 12.84], [1.12, 3.26, 13.7], [3.72, 1.58, 13.7], [3.72, 4.01, 14.59], [1.12, 0.84, 14.59], [0.0, 2.42, 15.45], [2.42, 0.0, 15.45], [3.26, 1.3, 16.32], [1.58, 3.54, 16.32], [4.01, 3.54, 17.2], [0.84, 1.3, 17.2], [2.42, 2.42, 18.07], [0.0, 0.0, 18.07], [3.53, 0.83, 18.91], [1.31, 4.02, 18.93], [1.31, 1.6, 19.87], [3.59, 3.29, 19.79], [2.38, 9.65, 20.69], [0.03, 2.49, 20.72], [0.95, 3.75, 21.58], [3.96, 1.16, 21.48], [1.63, 1.07, 22.58], [3.43, 3.73, 22.36], [4.65, 0.01, 23.22], [2.66, 2.37, 23.23], [1.63, 3.43, 24.13], [4.07, 1.7, 24.03], [3.8, 8.45, 6.7], [1.05, 6.09, 6.7], [2.42, 7.27, 7.68], [0.0, 4.84, 7.42], [3.6, 5.72, 8.37], [1.24, 8.81, 8.37], [1.32, 6.42, 9.4], [3.52, 8.11, 9.4], [2.42, 4.84, 10.21], [4.85, 7.27, 10.21], [0.84, 8.58, 11.06], [4.0, 5.96, 11.06], [1.58, 5.97, 11.98], [3.26, 8.57, 11.98], [0.0, 4.85, 12.84], [2.42, 7.27, 12.84], [1.12, 8.11, 13.7], [3.72, 6.43, 13.7], [3.72, 8.85, 14.59], [1.12, 5.68, 14.59], [0.0, 7.27, 15.45], [2.42, 4.85, 15.45], [3.26, 6.15, 16.32], [1.58, 8.39, 16.32], [4.01, 8.39, 17.2], [0.84, 6.15, 17.2], [2.42, 7.27, 18.07], [0.0, 4.85, 18.07], [3.56, 5.7, 18.94], [1.29, 8.85, 18.93], [1.32, 6.44, 19.95], [3.55, 8.1, 19.82], [2.51, 4.85, 20.7], [4.81, 7.26, 20.76], [0.75, 8.63, 21.55], [4.0, 5.97, 21.63], [1.46, 6.19, 22.96], [3.17, 8.47, 22.43], [0.09, 4.79, 23.44], [2.39, 7.5, 23.75], [0.92, 8.47, 24.46], [3.64, 6.38, 24.51], [0.15, 5.06, 43.54], [4.03, 0.89, 42.77], [0.38, 2.3, 42.65], [4.28, 3.93, 42.32], [2.47, 4.22, 41.97], [3.18, 1.61, 41.21], [1.55, 2.51, 41.06], [0.18, 3.91, 40.53], [3.97, 0.43, 39.99], [0.82, 1.21, 39.74], [2.31, 3.49, 39.29], [4.01, 4.21, 38.89], [2.98, 0.75, 38.42], [1.55, 2.22, 38.05], [4.7, 2.9, 37.62], [0.79, 0.32, 37.24], [3.94, 1.0, 36.81], [2.49, 2.49, 36.41], [3.94, 3.98, 36.0], [0.79, 4.67, 35.57], [4.7, 2.09, 35.19], [1.55, 2.77, 34.76], [3.0, 4.26, 34.35], [3.97, 0.91, 33.94], [2.28, 1.59, 33.51], [0.79, 3.86, 33.13], [3.94, 4.54, 32.7], [0.07, 1.19, 32.29], [1.52, 2.68, 31.88], [3.21, 3.36, 31.46], [2.28, 0.78, 31.07], [3.94, 1.66, 30.64], [0.59, 3.02, 30.26], [3.97, 4.29, 29.86], [4.71, 0.34, 29.43], [3.14, 2.56, 29.01], [1.49, 3.53, 28.62], [0.03, 4.88, 28.22], [3.86, 1.24, 27.75], [0.52, 2.33, 27.55], [2.3, 4.34, 26.96], [1.87, 9.5, 26.29], [2.56, 1.54, 26.22], [1.26, 3.03, 25.98], [4.58, 4.07, 25.33], [2.57, 0.22, 43.54], [1.61, 5.74, 42.77], [2.81, 7.14, 42.65], [1.86, 8.77, 42.32], [0.05, 9.06, 41.97], [0.75, 6.46, 41.21], [3.98, 7.35, 41.06], [2.6, 8.75, 40.53], [1.55, 5.28, 39.99], [3.25, 6.06, 39.74], [4.74, 8.33, 39.29], [1.58, 9.05, 38.89], [0.56, 5.6, 38.42], [3.97, 7.06, 38.05], [2.28, 7.74, 37.62], [3.21, 5.16, 37.24], [1.52, 5.85, 36.81], [0.07, 7.34, 36.41], [1.52, 8.83, 36.0], [3.21, 9.51, 35.57], [2.28, 6.93, 35.19], [3.97, 7.62, 34.76], [0.58, 9.11, 34.35], [1.55, 5.76, 33.94], [4.7, 6.43, 33.51], [3.21, 8.7, 33.13], [1.52, 9.39, 32.7], [2.49, 6.03, 32.29], [3.94, 7.52, 31.88], [0.79, 8.21, 31.46], [4.7, 5.63, 31.07], [1.54, 6.52, 30.65], [3.06, 7.87, 30.21], [1.56, 9.14, 29.82], [2.31, 5.17, 29.5], [0.84, 7.44, 28.98], [4.03, 8.36, 28.57], [2.49, 9.53, 28.12], [1.61, 6.04, 27.83], [3.27, 7.04, 27.31], [0.06, 9.26, 26.95], [3.99, 5.33, 26.56], [0.78, 6.4, 26.2], [4.42, 7.76, 25.79], [3.23, 8.92, 24.87]], "largest_force_eV_per_A": 0.064}, "notes_on_the_results": {"warnings": ["Alone, the slab of Cr₂O₃ has states deep in its gap, as a face that isn't fully reconstructed does. Its bare levels, the dipole and the work may therefore be far from a real surface's, and so may the line-up where the crystals hardly bond."]}, "run_times": ["structure search with the learned potential PET-MAD and D3 (174 atoms): 594 s on 16 vCPUs (AMD EPYC).", "r²SCAN+rVV10 potentials and edges of a bulk crystal in our DFT code, 2 runs (10 to 12 atoms): 6 to 21 s each on 16 vCPUs (AMD EPYC).", "HSE06 band edges of a bulk crystal in our DFT code, 2 runs (10 to 12 atoms): 11 to 43 s each on 16 vCPUs (AMD EPYC, Intel Xeon).", "r²SCAN+rVV10 relaxation of a slab in our DFT code, 3 runs (84 to 174 atoms): 107 to 2,269 s each on 16 vCPUs (AMD EPYC, Intel Xeon).", "r²SCAN+rVV10 single point of a slab in our DFT code, 3 runs (84 to 174 atoms): 53 to 529 s each on 16 vCPUs (AMD EPYC, Intel Xeon)."]}